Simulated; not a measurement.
{"reaction": "Sc(acac)3 + H → Sc(CH3C(O)CHC(CH2)O)(acac)2 + H2", "what": "Abstraction in the gas: H takes H from C.", "abbreviations": {"acac": "acetylacetonate, C5H7O2"}, "about": "One reaction of two uncharged molecules in the gas. The first is a precursor for atomic layer or chemical vapour deposition, a fragment of one or the product of its earlier exchanges, and the other a co-reactant, etchant, by-product or radical that it may meet. Such reactions run where doses overlap, and are only analogues of those on a surface. The reaction was listed by rule, so the same pair may react faster in another way, and its molecules may never have been made. Each is taken as a monomer, though some, such as BH3 and many of Al's, dimerise. Formulas show which atoms are joined, and no multiple bonds.", "method": {"program": "PySCF 2.15.1, in Gaussian basis sets with density fitting. Elements beyond Kr have scalar-relativistic core potentials, and lighter ones no relativity.", "search": "The learned potential OrbMol-v2 searched each molecule's shapes, conformers and spins. It sought the path from random guesses with the bonds half made, and by drawing the free molecules together, and followed each saddle down on both sides. Isomers of one complex are taken to interconvert freely.", "structures": "The lowest few forms of each molecule and the lowest path's saddles were relaxed in ωB97X-D3(BJ), in def2-TZVP with def2-SVP on C and H. So were that path's intermediates, and the reactants' complex and the deepest one where the potential binds them by over 34 kJ/mol, in one whole spin. That functional also gave the harmonic vibrations (by finite differences), the dipoles, the Mayer bond orders and the Hirshfeld charges, whose free atoms are spherical, spin-restricted Hartree–Fock ones.", "energies": "Single points on those structures in def2-TZVPD, with no counterpoise correction. ωB97M-V is the main method, and each molecule has the spin that is lowest in it. Open shells are unrestricted, and so is a singlet saddle, pair's complex or molecule with a partly filled d shell, where ωB97X-D3(BJ) finds that lower. Those states were tested for stability only in that functional, from which the others start. The d⁰ molecules of Cr, Ru and Os were tested too, unless a doubt says otherwise, but are taken as open shells only where all four functionals prefer that by 8 kJ/mol or more, since exact exchange favours it. Other singlet molecules are restricted and untested. r²SCAN has no exact exchange, and usually puts barriers too low. Spin–orbit coupling is left out, but for the levels of free O, OH and halogen atoms, which are from separate first-order PBE0 runs in our DFT code.", "thermal_terms": "Ideal gases at 1 bar, of rigid rotors with unscaled harmonic vibrations, each in one conformer. The entropy of modes under about 100 cm⁻¹ is damped by Grimme's formula. All the methods share these terms.", "rates": "Transition-state theory from the free reactants over each saddle, with Eckart's tunnelling. That is in series with their meeting, as hard spheres 5 Å across, and with the products' parting, by detailed balance with such a meeting (or for a single product, with its falling apart at kT/h). They're forward rates, in the limit of high pressure, with any complex in a steady state. An error of 10 kJ/mol changes one eightfold at 300 °C. The shared entropies' error can be tenfold too, and isn't in the spread."}, "known_errors": ["Against measurements on small molecules, ωB97M-V missed three of our five marks. Its reaction enthalpies are off by 7 kJ/mol on average (8%) in 27 cases with no transition metal, which passed, and by 20 (24%) in 14 with one, which missed. Its 16 rates of abstraction are off threefold on average, which passed. Its 12 other rates are off twentyfold, and their changes between like cases by 106%, which missed. The worst are its only two of transition metals: Ti(NMe2)4 with NH3 is ten million times too slow, for no known reason, and Fe(CO)4 with H2, which changes spin, 20,000 times too fast. Its 20 activation energies are off by 7 kJ/mol (42%), which missed. In that order CCSD(T), which lacks that Ti case, is off by 6%, 16%, elevenfold, eightfold and 21%. Four more cases have no calculated rate. Nearly all the rates are of silanes and germanes, and none is of Mo, W, Ru, Rh or Ir, nor of an exchange between centres, a silylation, an addition to an oxo or a transfer of O.", "In 47 random cases with a rate, most of them small, a separate search from other random starts gave one over ten times higher in 1 (2%), by 300,000 times, and over ten times lower in 2.", "DFT refines only the potential's lowest saddle for a stage, unless that fails. "], "molecules": {"Sc(acac)3": {"spin": "singlet", "reacting_bonds": ["C–H 1.10 Å, order 0.95"], "charges_e": ["Sc +0.54", "C -0.11"], "dipole_D": 0.1, "symmetry_number": 6}, "H": {"spin": "doublet", "dipole_D": 0.0, "symmetry_number": 1}, "Sc(CH3C(O)CHC(CH2)O)(acac)2": {"spin": "doublet", "charges_e": ["Sc +0.53"], "dipole_D": 0.65, "symmetry_number": 1}, "H2": {"spin": "singlet", "reacting_bonds": ["H–H 0.76 Å, order 1.00"], "dipole_D": 0.0, "symmetry_number": 2}}, "reaction_enthalpy_at_298_K_kJ_mol": {"ωB97M-V": -36.5, "PW6B95-D3(BJ)": -45.1, "PBE0-D3(BJ)": -36.3, "r²SCAN-D4": -57.0, "range": "20.7 kJ/mol, 47% of their mean size", "signs": "agree"}, "of_which_zero_point_kJ_mol": -8.6, "reaction_entropy_at_298_K_J_mol_K": 28.7, "ωB97M-V_reaction_free_energy_at_1_bar_kJ_mol": {"100 °C": -47.5, "200 °C": -50.8, "300 °C": -54.3, "400 °C": -57.9}, "paths": [{"whole_spin": "doublet", "tries": 224, "path": "The lowest found. A lower one may exist.", "stages": [{"saddle_between": "the reactants' complex and the products' complex, by descents on the potential, whose saddle is like this one", "imaginary_mode_cm-1": "1490i", "enthalpy_over_the_free_reactants_at_298_K_kJ_mol": {"ωB97M-V": 29.3, "PW6B95-D3(BJ)": 18.4, "PBE0-D3(BJ)": 14.5, "r²SCAN-D4": -3.3, "range": "32.6 kJ/mol, 199% of their mean size", "signs": "differ"}, "of_which_zero_point_kJ_mol": -6.7, "entropy_at_298_K_J_mol_K": -83.4, "parting": ["C–H 1.32 Å, order 0.51"], "forming": ["H–H 0.96 Å, order 0.48"], "charge_on_the_first_reactants_atoms_e": 0.0, "spin_on_them": 0.55, "structure_Å": "Sc 0.00 0.00 0.00; C 2.48 -3.59 0.74; H 3.22 -3.07 1.38; H 2.91 -3.64 -0.28; H 2.31 -4.61 1.12; C 1.22 -2.77 0.69; O 1.35 -1.58 0.26; C 0.00 -3.33 1.11; H 0.00 -4.36 1.46; C -1.22 -2.63 1.10; C -2.48 -3.31 1.56; H -3.21 -3.30 0.74; H -2.92 -2.73 2.39; H -2.31 -4.35 1.89; O -1.35 -1.42 0.72; C 0.50 1.89 3.97; H -0.01 2.67 4.55; H 1.56 2.17 3.84; H 0.48 0.94 4.53; C -0.11 1.67 2.61; O 0.43 0.78 1.90; C -1.22 2.44 2.21; H -1.62 3.18 2.91; C -1.84 2.31 0.95; C -3.02 3.14 0.64; H -3.16 3.33 -0.43; H -4.06 2.37 0.91; H -3.19 4.01 1.29; O -1.47 1.49 0.05; C 2.97 2.30 -2.34; H 3.85 1.90 -1.80; H 2.73 3.28 -1.90; H 3.22 2.42 -3.40; C 1.80 1.36 -2.12; O 1.46 1.18 -0.91; C 1.17 0.76 -3.22; H 1.54 0.99 -4.22; C 0.08 -0.11 -3.10; C -0.56 -0.70 -4.33; H -0.52 -1.80 -4.27; H -1.62 -0.42 -4.36; H -0.07 -0.37 -5.26; O -0.44 -0.47 -1.99; H -4.83 1.82 1.09"}]}], "rates": {"°C": [100, 200, 300, 400], "log10_rate_constant_cm3_per_molecule_and_s": {"ωB97M-V": [-14.2, -13.4, -12.8, -12.4], "PW6B95-D3(BJ)": [-12.7, -12.2, -11.9, -11.6], "PBE0-D3(BJ)": [-12.2, -11.8, -11.5, -11.3], "r²SCAN-D4": [-10.3, -10.3, -10.2, -10.1], "range": [3.9, 3.1, 2.6, 2.3]}, "ωB97M-V_log10_chance_per_collision": [-5.5, -4.8, -4.3, -3.9], "ωB97M-V_limited_at_300_°C_by": "a saddle", "ωB97M-V_tunnelling_factor_at_the_highest_saddle": [4.7, 2.5, 1.9, 1.6]}, "run_times": ["search over shapes, conformers and spins, with the learned potential OrbMol-v2, 2 runs (42 to 43 atoms): 188 to 244 s each on 16 vCPUs (AMD EPYC).", "ωB97X-D3(BJ) relaxations and vibrations, and single points in four functionals, in PySCF, 2 runs (42 to 43 atoms): 12,445 to 20,414 s each on 32 vCPUs (AMD EPYC).", "ωB97X-D3(BJ) relaxations and vibrations, and single points in four functionals, in PySCF, 2 runs (1 to 2 atoms): 3 to 8 s each on 4 vCPUs (AMD EPYC).", "search over shapes, conformers and spins, with the learned potential OrbMol-v2 (2 atoms): 12 s on 4 vCPUs (Intel Xeon).", "search for a reaction's path, with the learned potential OrbMol-v2 (44 atoms): 2,340 s on 16 vCPUs (AMD EPYC).", "ωB97X-D3(BJ) saddle search and vibrations, and single points in four functionals, in PySCF (44 atoms): 22,420 s on 32 vCPUs (AMD EPYC).", "search for a reaction's path, with the learned potential OrbMol-v2 (44 atoms): 958 s on 32 vCPUs (Intel Xeon)."]}